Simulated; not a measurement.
{"series": "Ru clusters on monolayer 1T-HfS₂", "what_changes": "the number of atoms", "about": "These values are gathered from the members' own records, and the series may have further members that aren't given here. A pair of members is compared in the methods that have both. The methods disagree on it if two put it in opposite orders, each by more than any stated margin, and it's otherwise too close to tell if one is within that margin. Signs are counted likewise. A percentage is null where the mean size is within the margin. Agreement between methods doesn't show that they're right.", "quantities": [{"quantity": "energy per atom over the bulk metal, in eV", "methods_and_checks": ["Slab DFT in our DFT code, on the lowest flat and heaped clusters that a search with learned potentials and DFT found. Each semilocal method relaxed those, and any hybrid's or VASP's values are single points. A positive binding is a gain. One that breaks or much stretches a bond of the slab counts as reacted, and is used only where no other was found, or where most clusters react. A cluster is heaped if an atom sits on top of others, or stands over 1.2 Å above one and clearly further from the slab, so an upright one counts. Any other is called flat, and can be tilted, puckered or even three-dimensional. Either may be a saddle. This method missed our own marks against measurements. In r²SCAN+rVV10, dimers' binding on metals had a median error of 47% (0.09 eV; always guessing the measured median gives 34%), too strong in 6 of 14, with the right sign in 10 of 11 changes over 0.1 eV. Lone atoms' binding, nearly all on metals, had a median error of 26% (0.53 eV; always guessing the measured median gives 15%), too strong in 21 of 26, with the right sign in 48 of 62 changes over 0.1 eV. Whether the flat cluster of six is the lower gave the observed wetting in 50 of 59 pairs, and wrongly said 'wets' in 9 and 'does not wet' in 0, while guessing that metals alone are wetted gets 50. No nitride, silica or passivated face was among these. The search can miss a form's lowest cluster, and the slab, its mesh or a sheet's cell can be too small. A search of twice the effort from another seed, on 25 random pairs whose surface mostly stays intact, ended over 0.1 eV lower for 8 of 129 structures and as much higher for 1 (by at most 1.2 eV, or 11% of that one's binding against free atoms). It found 6 forms that the first hadn't, and missed 3. With a denser mesh (and a metal one layer thicker) or a wider sheet, the binding per atom of 12 clusters of four against free atoms moved by at most 0.09 eV (2%). Heaped less flat moved by at most 0.11 eV (10% of its mean size), but for one case whose new search missed the lowest heap, by 2.0 eV."], "members": [{"member": "3 atoms", "note": "Its heaped form is an upright chain, and not a compact mound. A reacted structure lies 1.4 eV lower in r²SCAN+rVV10. Its own record lists doubts.", "r²SCAN+rVV10": 2.0, "PBEsol": 1.68, "rev-vdW-DF2": 1.87}, {"member": "4 atoms", "note": "Its flat form's atoms differ in height by 1.1 Å, so that form isn't a level layer. A reacted structure lies 0.4 eV lower in r²SCAN+rVV10. Its own record lists doubts.", "r²SCAN+rVV10": 1.98, "PBEsol": 1.78, "rev-vdW-DF2": 1.91}, {"member": "5 atoms", "note": "A reacted structure lies 1.6 eV lower in r²SCAN+rVV10. Its own record lists doubts.", "r²SCAN+rVV10": 2.05, "PBEsol": 1.74, "rev-vdW-DF2": 1.91}, {"member": "6 atoms", "note": "Its flat form's atoms differ in height by 1.9 Å, so that form isn't a level layer. A reacted structure lies 2.3 eV lower in r²SCAN+rVV10. Its own record lists doubts.", "r²SCAN+rVV10": 2.14, "PBEsol": 1.92, "rev-vdW-DF2": 2.04}], "agreement": {"margin": 0.04, "all methods": {"on_each_member's_sign": {"agree": 4, "disagree": 0}, "on_each_pair's_order": {"agree": 3, "disagree": 0, "too_close_to_tell": 3}}, "PBEsol against r²SCAN+rVV10": {"on_each_member's_sign": {"agree": 4, "disagree": 0}, "on_each_pair's_order": {"agree": 4, "disagree": 0, "too_close_to_tell": 2}, "mean_difference": -0.263, "mean_absolute_difference_as_percent_of_the_mean_size": 12.9, "mean_absolute_difference_in_changes_between_members_as_percent_of_their_mean_size": 84.9}, "rev-vdW-DF2 against r²SCAN+rVV10": {"on_each_member's_sign": {"agree": 4, "disagree": 0}, "on_each_pair's_order": {"agree": 3, "disagree": 0, "too_close_to_tell": 3}, "mean_difference": -0.11, "mean_absolute_difference_as_percent_of_the_mean_size": 5.4, "mean_absolute_difference_in_changes_between_members_as_percent_of_their_mean_size": 45.3}}}, {"quantity": "heaped less flat, for the whole cluster (positive if flat is lower), in eV", "methods_and_checks": ["Slab DFT in our DFT code, on the lowest flat and heaped clusters that a search with learned potentials and DFT found. Each semilocal method relaxed those, and any hybrid's or VASP's values are single points. A positive binding is a gain. One that breaks or much stretches a bond of the slab counts as reacted, and is used only where no other was found, or where most clusters react. A cluster is heaped if an atom sits on top of others, or stands over 1.2 Å above one and clearly further from the slab, so an upright one counts. Any other is called flat, and can be tilted, puckered or even three-dimensional. Either may be a saddle. This method missed our own marks against measurements. In r²SCAN+rVV10, dimers' binding on metals had a median error of 47% (0.09 eV; always guessing the measured median gives 34%), too strong in 6 of 14, with the right sign in 10 of 11 changes over 0.1 eV. Lone atoms' binding, nearly all on metals, had a median error of 26% (0.53 eV; always guessing the measured median gives 15%), too strong in 21 of 26, with the right sign in 48 of 62 changes over 0.1 eV. Whether the flat cluster of six is the lower gave the observed wetting in 50 of 59 pairs, and wrongly said 'wets' in 9 and 'does not wet' in 0, while guessing that metals alone are wetted gets 50. No nitride, silica or passivated face was among these. The search can miss a form's lowest cluster, and the slab, its mesh or a sheet's cell can be too small. A search of twice the effort from another seed, on 25 random pairs whose surface mostly stays intact, ended over 0.1 eV lower for 8 of 129 structures and as much higher for 1 (by at most 1.2 eV, or 11% of that one's binding against free atoms). It found 6 forms that the first hadn't, and missed 3. With a denser mesh (and a metal one layer thicker) or a wider sheet, the binding per atom of 12 clusters of four against free atoms moved by at most 0.09 eV (2%). Heaped less flat moved by at most 0.11 eV (10% of its mean size), but for one case whose new search missed the lowest heap, by 2.0 eV."], "members": [{"member": "4 atoms", "note": "Its flat form's atoms differ in height by 1.1 Å, so that form isn't a level layer. A reacted structure lies 0.4 eV lower in r²SCAN+rVV10. Its own record lists doubts.", "r²SCAN+rVV10": 2.27, "PBEsol": 2.79, "rev-vdW-DF2": 2.3, "HSE06+D3(BJ)": 1.97}, {"member": "5 atoms", "note": "A reacted structure lies 1.6 eV lower in r²SCAN+rVV10. Its own record lists doubts.", "r²SCAN+rVV10": 1.4, "PBEsol": 2.06, "rev-vdW-DF2": 1.63}, {"member": "6 atoms", "note": "Its flat form's atoms differ in height by 1.9 Å, so that form isn't a level layer. A reacted structure lies 2.3 eV lower in r²SCAN+rVV10. Its own record lists doubts.", "r²SCAN+rVV10": 0.04, "PBEsol": 0.0, "rev-vdW-DF2": 0.0, "HSE06+D3(BJ)": 0.04}], "agreement": {"margin": 0.05, "all methods": {"on_each_member's_sign": {"agree": 2, "disagree": 0, "too_close_to_tell": 1}, "on_each_pair's_order": {"agree": 3, "disagree": 0}}, "PBEsol against r²SCAN+rVV10": {"on_each_member's_sign": {"agree": 2, "disagree": 0, "too_close_to_tell": 1}, "on_each_pair's_order": {"agree": 3, "disagree": 0}, "mean_difference": 0.38, "mean_absolute_difference_as_percent_of_the_mean_size": 32.9, "mean_absolute_difference_in_changes_between_members_as_percent_of_their_mean_size": 31.4}, "rev-vdW-DF2 against r²SCAN+rVV10": {"on_each_member's_sign": {"agree": 2, "disagree": 0, "too_close_to_tell": 1}, "on_each_pair's_order": {"agree": 3, "disagree": 0}, "mean_difference": 0.0733, "mean_absolute_difference_as_percent_of_the_mean_size": 8.1, "mean_absolute_difference_in_changes_between_members_as_percent_of_their_mean_size": 12.1}, "HSE06+D3(BJ) against r²SCAN+rVV10": {"on_each_member's_sign": {"agree": 1, "disagree": 0, "too_close_to_tell": 1}, "on_each_pair's_order": {"agree": 1, "disagree": 0}, "mean_difference": -0.15, "mean_absolute_difference_as_percent_of_the_mean_size": 13.0, "mean_absolute_difference_in_changes_between_members_as_percent_of_their_mean_size": 13.5}}}, {"quantity": "binding of the last atom, against a lone adatom, in eV", "methods_and_checks": ["Slab DFT in our DFT code, on the lowest flat and heaped clusters that a search with learned potentials and DFT found. Each semilocal method relaxed those, and any hybrid's or VASP's values are single points. A positive binding is a gain. One that breaks or much stretches a bond of the slab counts as reacted, and is used only where no other was found, or where most clusters react. A cluster is heaped if an atom sits on top of others, or stands over 1.2 Å above one and clearly further from the slab, so an upright one counts. Any other is called flat, and can be tilted, puckered or even three-dimensional. Either may be a saddle. This method missed our own marks against measurements. In r²SCAN+rVV10, dimers' binding on metals had a median error of 47% (0.09 eV; always guessing the measured median gives 34%), too strong in 6 of 14, with the right sign in 10 of 11 changes over 0.1 eV. Lone atoms' binding, nearly all on metals, had a median error of 26% (0.53 eV; always guessing the measured median gives 15%), too strong in 21 of 26, with the right sign in 48 of 62 changes over 0.1 eV. Whether the flat cluster of six is the lower gave the observed wetting in 50 of 59 pairs, and wrongly said 'wets' in 9 and 'does not wet' in 0, while guessing that metals alone are wetted gets 50. No nitride, silica or passivated face was among these. The search can miss a form's lowest cluster, and the slab, its mesh or a sheet's cell can be too small. A search of twice the effort from another seed, on 25 random pairs whose surface mostly stays intact, ended over 0.1 eV lower for 8 of 129 structures and as much higher for 1 (by at most 1.2 eV, or 11% of that one's binding against free atoms). It found 6 forms that the first hadn't, and missed 3. With a denser mesh (and a metal one layer thicker) or a wider sheet, the binding per atom of 12 clusters of four against free atoms moved by at most 0.09 eV (2%). Heaped less flat moved by at most 0.11 eV (10% of its mean size), but for one case whose new search missed the lowest heap, by 2.0 eV."], "members": [{"member": "4 atoms", "note": "Its flat form's atoms differ in height by 1.1 Å, so that form isn't a level layer. A reacted structure lies 0.4 eV lower in r²SCAN+rVV10. Its own record lists doubts.", "r²SCAN+rVV10": 0.21, "PBEsol": -0.01, "rev-vdW-DF2": 0.22}, {"member": "5 atoms", "note": "A reacted structure lies 1.6 eV lower in r²SCAN+rVV10. Its own record lists doubts.", "r²SCAN+rVV10": -0.2, "PBEsol": 0.51, "rev-vdW-DF2": 0.35}, {"member": "6 atoms", "note": "Its flat form's atoms differ in height by 1.9 Å, so that form isn't a level layer. A reacted structure lies 2.3 eV lower in r²SCAN+rVV10. Its own record lists doubts.", "r²SCAN+rVV10": -0.46, "PBEsol": -0.77, "rev-vdW-DF2": -0.45}], "agreement": {"margin": 0.05, "all methods": {"on_each_member's_sign": {"agree": 1, "disagree": 1, "too_close_to_tell": 1}, "on_each_pair's_order": {"agree": 2, "disagree": 1}}, "PBEsol against r²SCAN+rVV10": {"on_each_member's_sign": {"agree": 1, "disagree": 1, "too_close_to_tell": 1}, "on_each_pair's_order": {"agree": 2, "disagree": 1}, "mean_difference": 0.06, "mean_absolute_difference_as_percent_of_the_mean_size": 142.5, "mean_absolute_difference_in_changes_between_members_as_percent_of_their_mean_size": 152.2}, "rev-vdW-DF2 against r²SCAN+rVV10": {"on_each_member's_sign": {"agree": 2, "disagree": 1}, "on_each_pair's_order": {"agree": 2, "disagree": 1}, "mean_difference": 0.19, "mean_absolute_difference_as_percent_of_the_mean_size": 65.5, "mean_absolute_difference_in_changes_between_members_as_percent_of_their_mean_size": 80.6}}}]}